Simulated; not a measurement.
{"material": "R-3m RbHoSe₂(10-14) on P2₁/c ZrO₂(110)", "family": "junctions of semiconductors and insulators", "design": {"substrate": "ZrO2", "film": "RbHoSe2", "fit": 1}, "method": "One abrupt interface between two stoichiometric slabs in vacuum, at 0 K, with the film strained to the substrate. Indices are on the axes of each space group's standard setting. Each crystal was relaxed beforehand in r²SCAN+rVV10 in VASP. The learned potential PET-MAD ranked its faces and endings, and with D3 chose the arrangement, and but for magnetic metals and some other magnets set the film's thinning and inner displacements and each slab's far face, which DFT holds as they are. r²SCAN+rVV10 in our DFT code (PAW, 480 eV, dipole correction) relaxed up to 6 Å on each side of the interface, and the same atoms of each slab alone, for up to three pairs of endings. The values are those of the pair with the highest work of separation less the cost of its two cuts, which is the potential's less what the bare slabs gain in DFT. Band edges are those of the unstrained bulk crystals in HSE06, plus any spin–orbit shift from r²SCAN in VASP, lined up by the atoms' potentials in each slab's middle, and followed to the interface along any field there.", "check_against_measurements": {"summary": "The valence offsets were compared with published measurements on 103 pairs, whatever face was measured, and the conduction offsets on 40, many of them derived from measured gaps. They were 0.91 and 0.93 eV off (root mean square). Half of the valence offsets were within 0.38 eV, but 19 missed by over 1 eV, and the worst by 3.9 eV. Sorted afterwards, those with a face that is said to be made neutral by a partly filled plane, or with a warning of a field, did no better than predicting no change, and those with a gap of over 6 eV were about 1.2 eV off. The work and the dipole are unchecked. About a fifth of the library was added after this comparison: most of its magnets, ordered alloys and semimetals, every crystal of over 24 atoms, and those with Pr, Nd or a noble gas.", "properties": {"valence offset": {"bar": "missed, with a mean error in a change of 0.92 eV, against a bar of 0.35 and 1.76 for predicting no change", "least_change_taken_as_resolved": "0.95 eV"}, "conduction offset": {"bar": "missed, with a mean error in a change of 0.70 eV, against a bar of 0.35 and 1.42 for predicting no change", "least_change_taken_as_resolved": "0.95 eV"}}}, "known_limit": "Where our DFT code holds a lanthanide's 4f shell in the core, it uses pslibrary's PAW files with an added f projector. That projector was set by agreement with VASP, so a repeat in VASP isn't wholly independent.", "warnings": ["The 4f electrons of Ho are held in the core, as for a trivalent atom, by pslibrary's PAW files with an added f projector that was set by agreement with VASP.", "Nothing tests how far the two crystals would react in time, or whether this interface could be grown. Other faces, endings or oxygen contents can give very different values."], "substrate": {"formula": "ZrO2", "space_group": "P2_1/c", "lattice_lengths_A": [5.141, 5.22, 5.318], "face": "(110)", "cells_in_the_ending": 1, "outer_planes_before_relaxing": "ZrO₃, Zr at 0.5 Å, O at 0.8 Å, O at 1.5 Å", "on_the_relaxed_bare_face": "each element's outermost atom lies at a depth of 0.0 Å for O and 0.4 Å for Zr", "hse06_gap_eV": 5.2, "r2scan_rvv10_gap_without_spin_orbit_coupling_eV": 4.13, "spin_orbit_coupling_included": true, "bare_ionisation_energy_eV": 6.92, "bare_electron_affinity_eV": 1.72}, "film": {"formula": "RbHoSe2", "space_group": "R-3m", "lattice_lengths_A": [4.176, 4.176, 23.696], "face": "(10-14)", "cells_in_the_ending": 1, "outer_planes_before_relaxing": "RbHoSe, Se at 0.4 Å", "on_the_relaxed_bare_face": "each element's outermost atom lies at a depth of 0.0 Å for Rb, 0.0 Å for Se and 0.5 Å for Ho", "note": "The lattice lengths are the unstrained crystal's, and the bare levels the strained film's.", "hse06_gap_eV": 2.56, "r2scan_rvv10_gap_without_spin_orbit_coupling_eV": 2.26, "spin_orbit_coupling_included": true, "bare_ionisation_energy_eV": 4.81, "bare_electron_affinity_eV": 2.25}, "fit": "3 cells of RbHoSe₂(10-14) on 3 of ZrO₂(110), with [20-2-1] along [1-1-1], in 116.1 Å² and 252 atoms; the film is strained by +4.3% and −4.0% in the plane and −0.1% along its normal", "values": {"valence_offset_eV": 2.24, "conduction_offset_eV": -0.39, "work_of_separation_J_per_m2": 0.72, "shortest_distance_across_A": 2.2, "interface_dipole_eV": 0.14, "alignment": "straddling (type I), with the lower conduction edge in RbHoSe₂ and the higher valence edge in RbHoSe₂"}, "standard_errors": {}, "definitions": {"valence_offset_eV": "The film's valence edge less the substrate's.", "conduction_offset_eV": "The film's conduction edge less the substrate's.", "work_of_separation_J_per_m2": "The energy to part the interface into two relaxed slabs, with the film still strained.", "shortest_distance_across_A": "The shortest distance between an atom of the substrate and one of the film.", "interface_dipole_eV": "How far joining raises the film's levels against the substrate's, from where a common vacuum level puts them."}, "search": ["the learned potential PET-MAD, with D3's dispersion, relaxed 32 placings, and has a work of separation of 0.75 J/m² for this one", "ZrO₂ ends, before relaxing and in one cell of its face, in ZrO₃, Zr at 0.5 Å, O at 0.8 Å, O at 1.5 Å", "RbHoSe₂ ends, before relaxing and in one cell of its face, in RbHoSe, Se at 0.4 Å", "the potential has no spin, and was given Y in place of Ho"], "other_endings": [], "bonding": "shortest distance across 2.20 Å (Ho–O, the film's atom first); contacts within 1.17 times their covalent radii and 0.7 Å of both atoms' shortest: Ho–O 1.7 per nm² at 2.20–2.28 Å, Rb–O 5.2 per nm² at 2.84–3.24 Å, Se–Zr 5.2 per nm² at 2.89–3.41 Å, Rb–Zr 0.9 per nm² at 3.36 Å, Ho–Zr 0.9 per nm² at 3.57 Å", "structure": {"cell_A": [[-6.149, 7.28, 0.0], [-9.806, -7.28, 0.0], [0.0, 0.0, 48.0]], "symbols": "O O O Zr Zr O O Zr Zr O O O O O O Zr Zr O O Zr Zr O O O O O O Zr Zr O O Zr Zr O O O O O O Zr Zr O O Zr Zr O O O O O O Zr Zr O O Zr Zr O O O O O O Zr Zr O O Zr Zr O O O O O O Zr Zr O O Zr Zr O O O O O O Zr Zr O O Zr Zr O O O O O O Zr Zr O O Zr Zr O O O O O O Zr Zr O O Zr Zr O O O O O O Zr Zr O O Zr Zr O O O O O O Zr Zr O O Zr Zr O O O O O O Zr Zr O O Zr Zr O O O O O O Zr Zr O O Zr Zr O O O O O O Zr Zr O O Zr Zr O O O Se Rb Ho Se Se Rb Ho Se Se Rb Ho Se Se Rb Ho Se Se Rb Ho Se Se Rb Ho Se Se Rb Ho Se Se Rb Ho Se Se Rb Ho Se Se Rb Ho Se Se Rb Ho Se Se Rb Ho Se Se Rb Ho Se Se Rb Ho Se Se Rb Ho Se Se Rb Ho Se Se Rb Ho Se Se Rb Ho Se", "substrate_atoms": 180, "positions_from_the_learned_potential_A": [[-7.86, 4.17, 6.51], [-4.23, -3.01, 6.57], [-1.4, -0.11, 6.64], [-9.2, 2.59, 6.89], [-2.95, -1.35, 7.01], [-9.33, 0.49, 6.85], [-5.56, 2.27, 8.01], [-6.53, 4.09, 8.14], [-5.7, 0.22, 8.29], [-8.2, 2.71, 8.54], [-4.43, -1.46, 8.6], [-7.94, 5.72, 8.72], [-6.9, 0.65, 10.07], [-9.55, 0.74, 10.15], [-6.54, 3.64, 10.24], [-3.04, -1.03, 10.38], [-8.27, 2.4, 10.58], [-9.2, 4.22, 10.82], [-4.79, -1.31, 11.55], [-5.68, 0.51, 11.86], [-4.79, -3.32, 12.05], [-2.13, -0.69, 12.16], [-9.71, 2.19, 12.27], [-7.05, 2.24, 12.32], [-6.91, 4.42, 13.71], [-9.57, 4.47, 13.77], [-5.68, 0.07, 13.87], [-8.34, 2.69, 13.98], [-2.13, -1.13, 14.17], [-8.34, 0.69, 14.48], [-10.11, 2.43, 15.19], [-4.85, -3.02, 15.5], [-10.11, 0.43, 15.69], [-7.45, 3.06, 15.8], [-3.56, -1.35, 15.9], [-7.05, 5.98, 15.96], [-6.08, 0.88, 17.35], [-8.74, 0.94, 17.4], [-4.85, -3.47, 17.51], [-2.19, -0.84, 17.62], [-7.45, 2.61, 17.81], [-8.34, 4.44, 18.12], [-3.96, -1.11, 18.8], [-10.16, 0.73, 19.09], [-10.09, 4.17, 19.3], [-1.3, -0.49, 19.46], [-8.86, 2.4, 19.57], [-6.23, 2.45, 19.61], [-6.08, 4.61, 20.99], [-8.73, 4.64, 21.08], [-10.17, 0.42, 21.1], [-7.47, 2.94, 21.32], [-1.31, -0.9, 21.53], [-7.4, 0.89, 21.76], [-9.17, 2.61, 22.66], [-4.03, -2.81, 22.73], [-9.1, 0.51, 22.81], [-6.67, 3.47, 23.23], [-2.8, -1.11, 23.14], [-6.11, 6.26, 23.06], [-12.34, -3.11, 6.51], [-5.06, 4.27, 6.57], [-12.04, -0.11, 6.64], [-3.88, 2.59, 6.89], [-13.59, -1.35, 7.01], [-4.01, 0.49, 6.85], [-10.05, -5.01, 8.01], [-11.02, -3.19, 8.14], [-0.38, 0.22, 8.29], [-2.88, 2.71, 8.54], [-5.26, 5.82, 8.6], [-12.43, -1.56, 8.72], [-1.58, 0.65, 10.07], [-4.23, 0.74, 10.15], [-11.03, -3.64, 10.24], [-13.68, -1.03, 10.38], [-2.95, 2.4, 10.58], [-3.88, 4.22, 10.82], [-5.62, 5.97, 11.55], [-10.16, -6.77, 11.86], [-5.62, 3.96, 12.05], [-12.77, -0.69, 12.16], [-4.39, 2.19, 12.27], [-11.54, -5.04, 12.32], [-11.4, -2.86, 13.71], [-4.25, 4.47, 13.77], [-0.36, 0.07, 13.87], [-3.02, 2.69, 13.98], [-12.77, -1.13, 14.17], [-3.02, 0.69, 14.48], [-4.79, 2.43, 15.19], [-5.68, 4.26, 15.5], [-4.79, 0.43, 15.69], [-11.94, -4.22, 15.8], [-14.2, -1.35, 15.9], [-11.54, -1.3, 15.96], [-0.76, 0.88, 17.35], [-3.42, 0.94, 17.4], [-5.68, 3.81, 17.51], [-12.82, -0.84, 17.62], [-11.94, -4.67, 17.81], [-12.82, -2.84, 18.12], [-14.58, -1.1, 18.86], [-4.86, 0.73, 19.07], [-4.79, 4.16, 19.31], [-11.91, -0.47, 19.44], [-3.58, 2.4, 19.5], [-10.73, -4.81, 19.6], [-10.54, -2.59, 20.92], [-13.22, -2.52, 21.09], [-4.83, 0.21, 21.06], [-12.02, -4.34, 21.27], [-11.86, -0.91, 21.48], [-2.23, 0.93, 21.79], [-4.12, 2.61, 22.25], [-4.89, 4.46, 22.74], [-4.02, 0.59, 22.76], [-11.13, -3.95, 23.01], [-13.45, -1.3, 23.49], [-10.59, -0.96, 23.08], [-7.03, -3.11, 6.51], [-9.54, -3.01, 6.57], [-6.72, -0.11, 6.64], [-8.37, -4.69, 6.89], [-8.27, -1.35, 7.01], [-14.65, 0.49, 6.85], [-10.88, 2.27, 8.01], [-5.7, -3.19, 8.14], [-11.02, 0.22, 8.29], [-7.37, -4.57, 8.54], [-9.75, -1.46, 8.6], [-7.11, -1.56, 8.72], [-12.22, 0.65, 10.07], [-14.87, 0.74, 10.15], [-5.71, -3.64, 10.24], [-8.36, -1.03, 10.38], [-7.43, -4.88, 10.58], [-8.37, -3.06, 10.82], [-10.11, -1.31, 11.55], [-11.0, 0.51, 11.86], [-10.11, -3.32, 12.05], [-7.45, -0.69, 12.16], [-8.88, -5.09, 12.27], [-12.37, 2.24, 12.32], [-6.08, -2.86, 13.71], [-8.74, -2.81, 13.77], [-10.99, 0.07, 13.87], [-7.51, -4.58, 13.98], [-7.45, -1.13, 14.17], [-13.65, 0.69, 14.48], [-9.28, -4.85, 15.19], [-10.16, -3.02, 15.5], [-9.28, -6.85, 15.69], [-6.62, -4.22, 15.8], [-8.88, -1.35, 15.9], [-6.22, -1.3, 15.96], [-11.4, 0.88, 17.35], [-14.06, 0.94, 17.4], [-10.16, -3.47, 17.51], [-7.51, -0.84, 17.62], [-6.62, -4.67, 17.81], [-7.5, -2.84, 18.12], [-9.26, -1.1, 18.84], [-9.35, -6.56, 19.12], [-9.25, -3.14, 19.29], [-6.62, -0.51, 19.44], [-8.05, -4.92, 19.53], [-11.55, 2.46, 19.62], [-5.2, -2.62, 20.96], [-7.89, -2.78, 21.03], [-9.37, -6.82, 21.17], [-6.62, -4.39, 21.35], [-6.59, -1.03, 21.48], [-12.89, 0.83, 21.84], [-8.45, -4.65, 22.92], [-9.48, -2.82, 22.68], [-14.55, 0.54, 22.92], [-5.7, -3.95, 23.04], [-8.07, -1.28, 22.97], [-5.31, -1.04, 23.21], [-11.48, 2.8, 41.46], [-8.87, -3.58, 41.49], [-11.98, 0.11, 40.99], [-12.36, -2.7, 41.05], [-11.9, 0.04, 38.22], [-9.28, -6.37, 38.17], [-12.28, -2.78, 38.16], [-9.44, -3.13, 37.97], [-9.07, -0.32, 35.24], [-12.53, 0.54, 35.04], [-9.45, -3.1, 35.04], [-9.84, -5.88, 34.83], [-9.45, -3.02, 32.16], [-12.91, -2.16, 31.95], [-9.83, -5.8, 31.95], [-13.1, 1.13, 31.74], [-6.57, -3.32, 29.03], [-9.98, -2.51, 28.99], [-13.25, 1.2, 28.83], [-13.47, -1.62, 28.7], [-13.18, 1.14, 25.84], [-10.58, -5.24, 25.51], [-10.38, 0.75, 26.14], [-10.5, -2.05, 25.91], [-8.21, 5.23, 41.46], [-5.61, -1.15, 41.49], [-8.71, 2.54, 40.99], [-9.09, -0.28, 41.05], [-8.63, 2.47, 38.22], [-6.01, -3.95, 38.17], [-9.01, -0.36, 38.16], [-6.17, -0.7, 37.97], [-5.8, 2.1, 35.24], [-9.26, 2.96, 35.04], [-6.18, -0.67, 35.04], [-6.57, -3.45, 34.83], [-6.18, -0.59, 32.16], [-9.64, 0.27, 31.95], [-6.57, -3.37, 31.95], [-9.84, 3.56, 31.74], [-3.29, -0.88, 29.1], [-6.84, -0.07, 28.69], [-9.84, 3.64, 28.82], [-10.33, 0.84, 28.83], [-9.92, 3.62, 25.88], [-6.96, -2.78, 25.27], [-7.08, 3.32, 25.4], [-7.73, 0.61, 25.39], [-14.75, 0.37, 41.46], [-2.34, 1.28, 41.49], [-5.44, 4.96, 40.99], [-5.83, 2.15, 41.05], [-5.36, 4.89, 38.22], [-2.74, -1.52, 38.17], [-5.74, 2.07, 38.16], [-2.9, 1.73, 37.97], [-12.34, -2.75, 35.24], [-5.99, 5.39, 35.04], [-2.92, 1.75, 35.04], [-3.31, -1.02, 34.83], [-2.91, 1.83, 32.16], [-6.37, 2.7, 31.95], [-3.3, -0.94, 31.95], [-6.57, 5.99, 31.74], [-9.89, -5.78, 29.05], [-3.52, 2.4, 28.75], [-6.52, 5.93, 28.82], [-7.02, 3.19, 28.57], [-6.42, 6.01, 26.04], [-3.67, -0.5, 25.93], [-13.31, -1.68, 25.75], [-4.2, 2.8, 25.31]], "relaxed_positions_A": [[-7.86, 4.17, 6.51], [-4.23, -3.01, 6.57], [-1.4, -0.11, 6.64], [-9.2, 2.59, 6.89], [-2.95, -1.35, 7.01], [-9.33, 0.49, 6.85], [-5.56, 2.27, 8.01], [-6.53, 4.09, 8.14], [-5.7, 0.22, 8.29], [-8.2, 2.71, 8.54], [-4.43, -1.46, 8.6], [-7.94, 5.72, 8.72], [-6.9, 0.65, 10.07], [-9.55, 0.74, 10.15], [-6.54, 3.64, 10.24], [-3.04, -1.03, 10.38], [-8.27, 2.4, 10.58], [-9.2, 4.22, 10.82], [-4.79, -1.31, 11.55], [-5.68, 0.51, 11.86], [-4.79, -3.32, 12.05], [-2.13, -0.69, 12.16], [-9.71, 2.19, 12.27], [-7.05, 2.24, 12.32], [-6.91, 4.42, 13.71], [-9.57, 4.47, 13.77], [-5.68, 0.07, 13.87], [-8.34, 2.69, 13.98], [-2.13, -1.13, 14.17], [-8.34, 0.69, 14.48], [-10.11, 2.43, 15.19], [-4.85, -3.02, 15.5], [-10.11, 0.43, 15.69], [-7.45, 3.06, 15.8], [-3.56, -1.35, 15.9], [-7.05, 5.98, 15.96], [-6.08, 0.88, 17.35], [-8.74, 0.94, 17.4], [-4.85, -3.47, 17.51], [-2.19, -0.84, 17.62], [-7.45, 2.61, 17.81], [-8.34, 4.44, 18.12], [-3.97, -1.11, 18.8], [-10.16, 0.73, 19.1], [-10.09, 4.17, 19.31], [-1.31, -0.49, 19.46], [-8.86, 2.4, 19.56], [-6.22, 2.45, 19.6], [-6.09, 4.6, 20.99], [-8.74, 4.64, 21.08], [-10.17, 0.41, 21.09], [-7.48, 2.93, 21.33], [-1.3, -0.91, 21.53], [-7.4, 0.89, 21.74], [-9.18, 2.6, 22.64], [-4.02, -2.83, 22.74], [-9.1, 0.51, 22.81], [-6.68, 3.47, 23.23], [-2.79, -1.11, 23.13], [-6.1, 6.26, 23.06], [-12.34, -3.11, 6.51], [-5.06, 4.27, 6.57], [-12.04, -0.11, 6.64], [-3.88, 2.59, 6.89], [-13.59, -1.35, 7.01], [-4.01, 0.49, 6.85], [-10.05, -5.01, 8.01], [-11.02, -3.19, 8.14], [-0.38, 0.22, 8.29], [-2.88, 2.71, 8.54], [-5.26, 5.82, 8.6], [-12.43, -1.56, 8.72], [-1.58, 0.65, 10.07], [-4.23, 0.74, 10.15], [-11.03, -3.64, 10.24], [-13.68, -1.03, 10.38], [-2.95, 2.4, 10.58], [-3.88, 4.22, 10.82], [-5.62, 5.97, 11.55], [-10.16, -6.77, 11.86], [-5.62, 3.96, 12.05], [-12.77, -0.69, 12.16], [-4.39, 2.19, 12.27], [-11.54, -5.04, 12.32], [-11.4, -2.86, 13.71], [-4.25, 4.47, 13.77], [-0.36, 0.07, 13.87], [-3.02, 2.69, 13.98], [-12.77, -1.13, 14.17], [-3.02, 0.69, 14.48], [-4.79, 2.43, 15.19], [-5.68, 4.26, 15.5], [-4.79, 0.43, 15.69], [-11.94, -4.22, 15.8], [-14.2, -1.35, 15.9], [-11.54, -1.3, 15.96], [-0.76, 0.88, 17.35], [-3.42, 0.94, 17.4], [-5.68, 3.81, 17.51], [-12.82, -0.84, 17.62], [-11.94, -4.67, 17.81], [-12.82, -2.84, 18.12], [-14.6, -1.1, 18.85], [-4.86, 0.72, 19.08], [-4.79, 4.16, 19.32], [-11.92, -0.48, 19.44], [-3.58, 2.4, 19.5], [-10.72, -4.81, 19.6], [-10.55, -2.6, 20.93], [-13.24, -2.52, 21.09], [-4.83, 0.22, 21.06], [-12.02, -4.34, 21.27], [-11.86, -0.91, 21.48], [-2.23, 0.93, 21.78], [-4.13, 2.6, 22.24], [-4.89, 4.46, 22.74], [-4.01, 0.59, 22.76], [-11.14, -3.96, 23.0], [-13.44, -1.29, 23.49], [-10.59, -0.95, 23.08], [-7.03, -3.11, 6.51], [-9.54, -3.01, 6.57], [-6.72, -0.11, 6.64], [-8.37, -4.69, 6.89], [-8.27, -1.35, 7.01], [-14.65, 0.49, 6.85], [-10.88, 2.27, 8.01], [-5.7, -3.19, 8.14], [-11.02, 0.22, 8.29], [-7.37, -4.57, 8.54], [-9.75, -1.46, 8.6], [-7.11, -1.56, 8.72], [-12.22, 0.65, 10.07], [-14.87, 0.74, 10.15], [-5.71, -3.64, 10.24], [-8.36, -1.03, 10.38], [-7.43, -4.88, 10.58], [-8.37, -3.06, 10.82], [-10.11, -1.31, 11.55], [-11.0, 0.51, 11.86], [-10.11, -3.32, 12.05], [-7.45, -0.69, 12.16], [-8.88, -5.09, 12.27], [-12.37, 2.24, 12.32], [-6.08, -2.86, 13.71], [-8.74, -2.81, 13.77], [-10.99, 0.07, 13.87], [-7.51, -4.58, 13.98], [-7.45, -1.13, 14.17], [-13.65, 0.69, 14.48], [-9.28, -4.85, 15.19], [-10.16, -3.02, 15.5], [-9.28, -6.85, 15.69], [-6.62, -4.22, 15.8], [-8.88, -1.35, 15.9], [-6.22, -1.3, 15.96], [-11.4, 0.88, 17.35], [-14.06, 0.94, 17.4], [-10.16, -3.47, 17.51], [-7.51, -0.84, 17.62], [-6.62, -4.67, 17.81], [-7.5, -2.84, 18.12], [-9.27, -1.11, 18.83], [-9.35, -6.56, 19.13], [-9.25, -3.14, 19.3], [-6.63, -0.51, 19.44], [-8.05, -4.92, 19.52], [-11.54, 2.47, 19.62], [-5.21, -2.63, 20.96], [-7.91, -2.78, 21.04], [-9.37, -6.82, 21.17], [-6.63, -4.39, 21.35], [-6.58, -1.03, 21.49], [-12.89, 0.83, 21.82], [-8.46, -4.66, 22.91], [-9.48, -2.82, 22.69], [-14.54, 0.53, 22.93], [-5.71, -3.95, 23.02], [-8.06, -1.28, 22.97], [-5.3, -1.04, 23.2], [-11.46, 2.79, 41.4], [-8.85, -3.59, 41.42], [-11.96, 0.1, 40.92], [-12.34, -2.71, 40.99], [-11.88, 0.03, 38.16], [-9.26, -6.38, 38.11], [-12.26, -2.8, 38.1], [-9.42, -3.14, 37.91], [-9.05, -0.34, 35.18], [-12.51, 0.53, 34.97], [-9.43, -3.11, 34.97], [-9.82, -5.89, 34.76], [-9.43, -3.03, 32.1], [-12.89, -2.17, 31.89], [-9.81, -5.81, 31.89], [-13.08, 1.12, 31.68], [-6.54, -3.34, 28.98], [-9.97, -2.52, 28.94], [-13.24, 1.18, 28.83], [-13.47, -1.62, 28.64], [-13.18, 1.13, 25.82], [-10.56, -5.25, 25.52], [-10.4, 0.76, 26.13], [-10.51, -2.03, 25.85], [-8.19, 5.21, 41.4], [-5.59, -1.16, 41.42], [-8.69, 2.53, 40.92], [-9.07, -0.29, 40.99], [-8.61, 2.45, 38.16], [-5.99, -3.96, 38.11], [-8.99, -0.37, 38.1], [-6.15, -0.71, 37.91], [-5.78, 2.09, 35.18], [-9.24, 2.95, 34.97], [-6.16, -0.68, 34.97], [-6.55, -3.46, 34.76], [-6.16, -0.6, 32.1], [-9.62, 0.26, 31.89], [-6.55, -3.38, 31.89], [-9.82, 3.55, 31.68], [-3.26, -0.91, 29.05], [-6.8, -0.08, 28.66], [-9.82, 3.63, 28.82], [-10.34, 0.84, 28.78], [-9.91, 3.61, 25.82], [-6.96, -2.77, 25.28], [-7.07, 3.31, 25.39], [-7.76, 0.62, 25.37], [-14.73, 0.36, 41.4], [-2.32, 1.27, 41.42], [-5.42, 4.95, 40.92], [-5.81, 2.14, 40.99], [-5.34, 4.88, 38.16], [-2.72, -1.53, 38.11], [-5.72, 2.06, 38.1], [-2.88, 1.71, 37.91], [-12.32, -2.76, 35.18], [-5.97, 5.38, 34.97], [-2.89, 1.74, 34.97], [-3.29, -1.04, 34.76], [-2.89, 1.82, 32.1], [-6.35, 2.68, 31.89], [-3.28, -0.95, 31.89], [-6.55, 5.97, 31.68], [-9.87, -5.8, 29.0], [-3.52, 2.38, 28.74], [-6.51, 5.92, 28.8], [-7.03, 3.18, 28.53], [-6.4, 5.99, 26.02], [-3.6, -0.51, 25.91], [-13.3, -1.68, 25.73], [-4.2, 2.81, 25.29]], "largest_force_eV_per_A": 0.053}, "run_times": ["structure search with the learned potential PET-MAD and D3 (252 atoms): 680 s on 16 vCPUs (AMD EPYC).", "r²SCAN+rVV10 potentials and edges of a bulk crystal in our DFT code, 2 runs (4 to 12 atoms): 6 s each on 16 vCPUs (AMD EPYC).", "HSE06 band edges of a bulk crystal in our DFT code (12 atoms): 7 s on 16 vCPUs (AMD EPYC).", "HSE06 band edges of a bulk crystal in our DFT code (4 atoms): 20 s on 16 vCPUs (AMD EPYC).", "r²SCAN+rVV10 relaxation of a slab in our DFT code, 3 runs (72 to 252 atoms): 99 to 3,637 s each on 16 vCPUs (AMD EPYC, Intel Xeon).", "r²SCAN+rVV10 single point of a slab in our DFT code, 3 runs (72 to 252 atoms): 49 to 318 s each on 16 vCPUs (AMD EPYC)."]}